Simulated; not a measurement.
{"reaction": "Rh(CH2CHCH2)(CO)2 + AlCl3 → RhCl(CO)2 + Al(CH2CHCH2)Cl2", "what": "Exchange of ligands in the gas: CH2CHCH2 on Rh changes places with Cl on the Al of AlCl3.", "abbreviations": {"CH2CHCH2": "allyl"}, "about": "One reaction of two uncharged molecules in the gas. The first is a precursor for atomic layer or chemical vapour deposition, a fragment of one or the product of its earlier exchanges, and the other a co-reactant, etchant, by-product or radical that it may meet. Such reactions run where doses overlap, and are only analogues of those on a surface. The reaction was listed by rule, so the same pair may react faster in another way, and its molecules may never have been made. Each is taken as a monomer, though some, such as BH3 and many of Al's, dimerise. Formulas show which atoms are joined, and no multiple bonds.", "method": {"program": "PySCF 2.15.1, in Gaussian basis sets with density fitting. Elements beyond Kr have scalar-relativistic core potentials, and lighter ones no relativity.", "search": "The learned potential OrbMol-v2 searched each molecule's shapes, conformers and spins. It sought the path from random guesses with the bonds half made, and by drawing the free molecules together, and followed each saddle down on both sides. Isomers of one complex are taken to interconvert freely.", "structures": "The lowest few forms of each molecule and the lowest path's saddles were relaxed in ωB97X-D3(BJ), in def2-TZVP with def2-SVP on C and H. So were that path's intermediates, and the reactants' complex and the deepest one where the potential binds them by over 34 kJ/mol, in one whole spin. That functional also gave the harmonic vibrations (by finite differences), the dipoles, the Mayer bond orders and the Hirshfeld charges, whose free atoms are spherical, spin-restricted Hartree–Fock ones.", "energies": "Single points on those structures in def2-TZVPD, with no counterpoise correction. ωB97M-V is the main method, and each molecule has the spin that is lowest in it. Open shells are unrestricted, and so is a singlet saddle, pair's complex or molecule with a partly filled d shell, where ωB97X-D3(BJ) finds that lower. Those states were tested for stability only in that functional, from which the others start. The d⁰ molecules of Cr, Ru and Os were tested too, unless a doubt says otherwise, but are taken as open shells only where all four functionals prefer that by 8 kJ/mol or more, since exact exchange favours it. Other singlet molecules are restricted and untested. r²SCAN has no exact exchange, and usually puts barriers too low. Spin–orbit coupling is left out, but for the levels of free O, OH and halogen atoms, which are from separate first-order PBE0 runs in our DFT code.", "CCSD(T)": "On restricted Hartree–Fock orbitals with a frozen core, in def2-TZVPP, plus MP2's change on going to def2-QZVPP. It isn't extrapolated to a complete basis. Transition metals' outer s and p shells, and the d shells of Ga to Br and In to I, are correlated in these valence bases with no counterpoise correction, which overbinds their saddles and complexes (by up to 26 kJ/mol, or 39%, in a few tests in MP2).", "thermal_terms": "Ideal gases at 1 bar, of rigid rotors with unscaled harmonic vibrations, each in one conformer. The entropy of modes under about 100 cm⁻¹ is damped by Grimme's formula. All the methods share these terms.", "rates": "Transition-state theory from the free reactants over each saddle, with Eckart's tunnelling. That is in series with their meeting, as hard spheres 5 Å across, and with the products' parting, by detailed balance with such a meeting (or for a single product, with its falling apart at kT/h). They're forward rates, in the limit of high pressure, with any complex in a steady state. An error of 10 kJ/mol changes one eightfold at 300 °C. The shared entropies' error can be tenfold too, and isn't in the spread."}, "known_errors": ["Against measurements on small molecules, ωB97M-V missed three of our five marks. Its reaction enthalpies are off by 7 kJ/mol on average (8%) in 27 cases with no transition metal, which passed, and by 20 (24%) in 14 with one, which missed. Its 16 rates of abstraction are off threefold on average, which passed. Its 12 other rates are off twentyfold, and their changes between like cases by 106%, which missed. The worst are its only two of transition metals: Ti(NMe2)4 with NH3 is ten million times too slow, for no known reason, and Fe(CO)4 with H2, which changes spin, 20,000 times too fast. Its 20 activation energies are off by 7 kJ/mol (42%), which missed. In that order CCSD(T), which lacks that Ti case, is off by 6%, 16%, elevenfold, eightfold and 21%. Four more cases have no calculated rate. Nearly all the rates are of silanes and germanes, and none is of Mo, W, Ru, Rh or Ir, nor of an exchange between centres, a silylation, an addition to an oxo or a transfer of O.", "In 47 random cases with a rate, most of them small, a separate search from other random starts gave one over ten times higher in 1 (2%), by 300,000 times, and over ten times lower in 2.", "DFT refines only the potential's lowest saddle for a stage, unless that fails. "], "molecules": {"Rh(CH2CHCH2)(CO)2": {"spin": "singlet", "reacting_bonds": ["Rh–C 2.17 Å, order 0.55; summed over that group's 3 donor atoms, 1.51"], "charges_e": ["Rh +0.16"], "dipole_D": 2.03, "symmetry_number": 1}, "AlCl3": {"spin": "singlet", "reacting_bonds": ["Al–Cl 2.07 Å, order 1.27"], "charges_e": ["Al +0.54"], "dipole_D": 0.0, "symmetry_number": 6}, "RhCl(CO)2": {"spin": "singlet", "reacting_bonds": ["Rh–Cl 2.24 Å, order 0.84"], "charges_e": ["Rh +0.27"], "dipole_D": 3.4, "symmetry_number": 1}, "Al(CH2CHCH2)Cl2": {"spin": "singlet", "reacting_bonds": ["Al–C 1.94 Å, order 1.01; summed over that group's 3 donor atoms, 1.52"], "charges_e": ["Al +0.48"], "dipole_D": 2.8, "symmetry_number": 1}}, "reaction_enthalpy_at_298_K_kJ_mol": {"ωB97M-V": 163.1, "PW6B95-D3(BJ)": 160.9, "PBE0-D3(BJ)": 159.6, "r²SCAN-D4": 164.1, "CCSD(T)": 179.0, "range": "19.4 kJ/mol, 12% of their mean size", "signs": "agree"}, "of_which_zero_point_kJ_mol": -2.8, "reaction_entropy_at_298_K_J_mol_K": 35.5, "ωB97M-V_reaction_free_energy_at_1_bar_kJ_mol": {"100 °C": 150.0, "200 °C": 146.6, "300 °C": 143.3, "400 °C": 139.9}, "paths": [{"whole_spin": "singlet", "tries": 64, "path": "The lowest found. A lower one may exist.", "stages": [{"saddle_between": "the reactants' complex and an intermediate with both the old and the new bonds, by descents on the potential, whose saddle is like this one", "imaginary_mode_cm-1": "107i", "enthalpy_over_the_free_reactants_at_298_K_kJ_mol": {"ωB97M-V": -28.4, "PW6B95-D3(BJ)": -29.5, "PBE0-D3(BJ)": -31.2, "r²SCAN-D4": -27.4, "range": "3.8 kJ/mol, 13% of their mean size", "signs": "agree"}, "of_which_zero_point_kJ_mol": 3.6, "entropy_at_298_K_J_mol_K": -188.1, "parting": ["Rh–C 2.15 Å, order 0.54; summed over that group's 3 donor atoms, 1.31", "Al–Cl 2.19 Å, order 0.81"], "forming": ["Rh–Cl 2.59 Å, order 0.40", "Al–C 2.09 Å, order 0.67"], "charge_on_the_first_reactants_atoms_e": 0.32, "structure_Å": "Rh 0.00 0.00 0.00; C 1.20 -1.05 1.50; H 1.80 -0.25 1.94; H 0.64 -1.68 2.21; C 1.48 -1.53 0.22; H 1.07 -2.50 -0.09; C 2.33 -0.79 -0.70; H 2.50 -1.29 -1.66; H 3.29 -0.55 -0.21; C -1.08 0.94 -1.33; O -1.78 1.45 -2.05; C -1.48 -0.98 0.49; O -2.37 -1.62 0.82; Al 2.34 1.24 -1.18; Cl 4.39 1.78 -1.12; Cl 1.46 1.67 -3.06; Cl 1.29 2.20 0.48"}, {"no_barrier": "On the potential the free products can fall together into an intermediate with both the old and the new bonds with no barrier. ωB97X-D3(BJ) single points at 18 places on that approach, from +3 to -260 kJ/mol over those molecules in their lowest spins, show none over 4 kJ/mol, though one between two of them wouldn't show, and that functional and basis tend to bind more than ωB97M-V does."}], "lowest_complexes_found": [{"what": "the reactants' complex", "enthalpy_over_the_free_reactants_at_298_K_kJ_mol": {"ωB97M-V": -107.2, "PW6B95-D3(BJ)": -106.1, "PBE0-D3(BJ)": -103.6, "r²SCAN-D4": -101.1, "range": "6.1 kJ/mol, 6% of their mean size", "signs": "agree"}, "entropy_at_298_K_J_mol_K": -178.5, "parting": ["Rh–C 2.16 Å, order 0.63; summed over that group's 3 donor atoms, 1.75", "Al–Cl 2.12 Å, order 1.11"], "forming": ["Rh–Cl 3.60 Å, order 0.04", "Al–C 3.24 Å, order 0.00"], "other_bonds_between_the_two": ["Rh–Al 2.47 Å, order 0.49"], "charge_on_the_first_reactants_atoms_e": 0.41}, {"what": "an intermediate with both the old and the new bonds", "enthalpy_over_the_free_reactants_at_298_K_kJ_mol": {"ωB97M-V": -67.0, "PW6B95-D3(BJ)": -65.4, "PBE0-D3(BJ)": -67.0, "r²SCAN-D4": -62.0, "range": "5.0 kJ/mol, 8% of their mean size", "signs": "agree"}, "entropy_at_298_K_J_mol_K": -171.3, "parting": ["Rh–C 2.26 Å, order 0.46; summed over that group's 3 donor atoms, 0.77", "Al–Cl 2.25 Å, order 0.69"], "forming": ["Rh–Cl 2.41 Å, order 0.51", "Al–C 1.99 Å, order 0.87; summed over that group's 3 donor atoms, 0.94"], "charge_on_the_first_reactants_atoms_e": 0.26}]}], "rates": {"°C": [100, 200, 300, 400], "log10_rate_constant_cm3_per_molecule_and_s": {"ωB97M-V": [-30.6, -25.7, -22.6, -20.3], "PW6B95-D3(BJ)": [-30.3, -25.5, -22.4, -20.2], "PBE0-D3(BJ)": [-30.1, -25.4, -22.3, -20.1], "r²SCAN-D4": [-30.7, -25.9, -22.7, -20.4], "range": [0.6, 0.5, 0.4, 0.3]}, "ωB97M-V_log10_chance_per_collision": [-21.0, -16.2, -13.1, -10.9], "ωB97M-V_limited_at_300_°C_by": "the products' parting, so this is only a ceiling, and the need to line up can make the real rate far lower", "ωB97M-V_tunnelling_factor_at_the_highest_saddle": [1.0, 1.0, 1.0, 1.0]}, "doubts": ["Some of these results are doubtful; see the notes after them."], "notes_on_the_results": {"doubts": ["Its highest saddle lies below the free reactants in electronic energy, where transition-state theory overstates the rate. No barrier was sought on the way into the complex before it."]}, "run_times": ["search over shapes, conformers and spins, with the learned potential OrbMol-v2, 4 runs (4 to 13 atoms): 13 to 55 s each on 4 vCPUs (AMD EPYC, Intel Xeon).", "ωB97X-D3(BJ) relaxations and vibrations, and single points in four functionals, in PySCF, 2 runs (11 to 13 atoms): 300 to 844 s each on 8 vCPUs (AMD EPYC, Intel Xeon).", "ωB97X-D3(BJ) relaxations and vibrations, and single points in four functionals, in PySCF (4 atoms): 68 s on 4 vCPUs (AMD EPYC).", "ωB97X-D3(BJ) relaxations and vibrations, and single points in four functionals, in PySCF (6 atoms): 1,873 s on 16 vCPUs (AMD EPYC).", "search for a reaction's path, with the learned potential OrbMol-v2 (17 atoms): 475 s on 16 vCPUs (AMD EPYC).", "ωB97X-D3(BJ) saddle search and vibrations, and single points in four functionals, in PySCF (17 atoms): 2,231 s on 16 vCPUs (AMD EPYC).", "ωB97X-D3(BJ) single points along a path, in PySCF (17 atoms): 925 s on 16 vCPUs (AMD EPYC).", "ωB97X-D3(BJ) relaxation of a complex, its vibrations, and single points in four functionals, in PySCF, 2 runs (17 atoms): 2,022 to 2,823 s each on 16 vCPUs (AMD EPYC, Intel Xeon).", "CCSD(T) in a triple-zeta basis, and MP2 in that and a quadruple-zeta one, in PySCF (13 atoms): 2,794 s on 16 vCPUs (AMD EPYC).", "CCSD(T) in a triple-zeta basis, and MP2 in that and a quadruple-zeta one, in PySCF (4 atoms): 81 s on 4 vCPUs (AMD EPYC).", "CCSD(T) in a triple-zeta basis, and MP2 in that and a quadruple-zeta one, in PySCF, 2 runs (6 to 11 atoms): 410 to 564 s each on 8 vCPUs (AMD EPYC)."]}